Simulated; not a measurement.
{"material": "Pnma YCuS₂(100) on Fm-3m KCl(100)", "family": "junctions of semiconductors and insulators", "design": {"substrate": "KCl", "film": "YCuS2", "fit": 1}, "method": "One abrupt interface between two stoichiometric slabs in vacuum, at 0 K, with the film strained to the substrate. Indices are on the axes of each space group's standard setting. Each crystal was relaxed beforehand in r²SCAN+rVV10 in VASP. The learned potential PET-MAD ranked its faces and endings, and with D3 chose the arrangement, and but for magnetic metals and some other magnets set the film's thinning and inner displacements and each slab's far face, which DFT holds as they are. r²SCAN+rVV10 in our DFT code (PAW, 480 eV, dipole correction) relaxed up to 6 Å on each side of the interface, and the same atoms of each slab alone, for up to three pairs of endings. The values are those of the pair with the highest work of separation less the cost of its two cuts, which is the potential's less what the bare slabs gain in DFT. Band edges are those of the unstrained bulk crystals in HSE06, plus any spin–orbit shift from r²SCAN in VASP, lined up by the atoms' potentials in each slab's middle, and followed to the interface along any field there.", "check_against_measurements": {"summary": "The valence offsets were compared with published measurements on 103 pairs, whatever face was measured, and the conduction offsets on 40, many of them derived from measured gaps. They were 0.91 and 0.93 eV off (root mean square). Half of the valence offsets were within 0.38 eV, but 19 missed by over 1 eV, and the worst by 3.9 eV. Sorted afterwards, those with a face that is said to be made neutral by a partly filled plane, or with a warning of a field, did no better than predicting no change, and those with a gap of over 6 eV were about 1.2 eV off. The work and the dipole are unchecked. About a fifth of the library was added after this comparison: most of its magnets, ordered alloys and semimetals, every crystal of over 24 atoms, and those with Pr, Nd or a noble gas.", "properties": {"valence offset": {"bar": "missed, with a mean error in a change of 0.92 eV, against a bar of 0.35 and 1.76 for predicting no change", "least_change_taken_as_resolved": "0.95 eV"}, "conduction offset": {"bar": "missed, with a mean error in a change of 0.70 eV, against a bar of 0.35 and 1.42 for predicting no change", "least_change_taken_as_resolved": "0.95 eV"}}}, "known_limit": "Our DFT code often warns that a k-mesh, which is shifted off Γ, lacks the crystal's symmetry. For 107 bulk crystals with that warning, the HSE06 gaps were within 0.1 eV of VASP's. Its effect on the slabs is untested.", "warnings": ["Nothing tests how far the two crystals would react in time, or whether this interface could be grown. Other faces, endings or oxygen contents can give very different values."], "caution": "Some of these results are doubtful; see the notes after them.", "substrate": {"formula": "KCl", "space_group": "Fm-3m", "lattice_lengths_A": [6.24, 6.24, 6.24], "face": "(100)", "cells_in_the_ending": 1, "outer_planes_before_relaxing": "KCl, KCl at 3.1 Å", "on_the_relaxed_bare_face": "each element's outermost atom lies at a depth of 0.0 Å for Cl and 0.0 Å for K", "hse06_gap_eV": 6.59, "r2scan_rvv10_gap_without_spin_orbit_coupling_eV": 5.81, "spin_orbit_coupling_included": false, "bare_ionisation_energy_eV": 7.09, "bare_electron_affinity_eV": 0.49}, "film": {"formula": "YCuS2", "space_group": "Pnma", "lattice_lengths_A": [13.398, 3.93, 6.229], "face": "(100)", "cells_in_the_ending": 1, "outer_planes_before_relaxing": "S, Y at 0.9 Å, CuS at 2.2 Å", "on_the_relaxed_bare_face": "each element's outermost atom lies at a depth of 0.0 Å for S, 1.1 Å for Y and 2.1 Å for Cu", "note": "The lattice lengths are the unstrained crystal's, and the bare levels the strained film's.", "hse06_gap_eV": 2.65, "r2scan_rvv10_gap_without_spin_orbit_coupling_eV": 1.89, "spin_orbit_coupling_included": true, "bare_ionisation_energy_eV": 6.22, "bare_electron_affinity_eV": 3.57}, "fit": "5 cells of YCuS₂(100) on 6 of KCl(100), with [02-1] along [01-3], in 116.8 Å² and 192 atoms; the film is strained by +0.4% and −5.0% in the plane and +3.0% along its normal", "values": {"valence_offset_eV": 2.45, "conduction_offset_eV": -1.49, "work_of_separation_J_per_m2": 0.3, "shortest_distance_across_A": 2.72, "interface_dipole_eV": 1.58, "alignment": "straddling (type I), with the lower conduction edge in YCuS₂ and the higher valence edge in YCuS₂"}, "standard_errors": {}, "definitions": {"valence_offset_eV": "The film's valence edge less the substrate's.", "conduction_offset_eV": "The film's conduction edge less the substrate's.", "work_of_separation_J_per_m2": "The energy to part the interface into two relaxed slabs, with the film still strained.", "shortest_distance_across_A": "The shortest distance between an atom of the substrate and one of the film.", "interface_dipole_eV": "How far joining raises the film's levels against the substrate's, from where a common vacuum level puts them."}, "search": ["the learned potential PET-MAD, with D3's dispersion, relaxed 32 placings, and has a work of separation of 0.31 J/m² for this one", "KCl ends, before relaxing and in one cell of its face, in KCl, KCl at 3.1 Å", "YCuS₂ ends, before relaxing and in one cell of its face, in S, Y at 0.9 Å, CuS at 2.2 Å"], "other_endings": [], "bonding": "shortest distance across 2.72 Å (Y–Cl, the film's atom first); contacts within 1.17 times their covalent radii and 0.7 Å of both atoms' shortest: Y–Cl 1.7 per nm² at 2.72–2.73 Å, S–K 5.1 per nm² at 2.99–3.40 Å, Y–K 0.9 per nm² at 4.11 Å", "structure": {"cell_A": [[4.413, 8.825, 0.0], [-8.825, 8.825, 0.0], [0.0, 0.0, 51.2]], "symbols": "K Cl K Cl K Cl K Cl K Cl K Cl K Cl K Cl K Cl K Cl K Cl K Cl K Cl K Cl K Cl K Cl K Cl K Cl K Cl K Cl K Cl K Cl K Cl K Cl K Cl K Cl K Cl K Cl K Cl K Cl K Cl K Cl K Cl K Cl K Cl K Cl S Y Cu S S Cu Y S S Y Cu S S Cu Y S S Y Cu S S Cu Y S S Y Cu S S Cu Y S S Y Cu S S Cu Y S S Y Cu S S Cu Y S S Y Cu S S Cu Y S S Y Cu S S Cu Y S S Y Cu S S Cu Y S S Y Cu S S Cu Y S S Y Cu S S Cu Y S S Y Cu S S Cu Y S S Y Cu S S Cu Y S S Y Cu S S Cu Y S S Y Cu S S Cu Y S", "substrate_atoms": 72, "positions_from_the_learned_potential_A": [[-2.21, 6.62, 6.62], [-0.0, 13.24, 6.59], [-4.41, 4.42, 9.71], [-2.2, 6.62, 9.71], [-2.21, 6.62, 12.84], [-4.41, 4.41, 12.84], [-4.41, 4.41, 15.96], [-2.21, 6.62, 15.96], [-2.19, 6.66, 19.01], [-4.42, 4.43, 19.14], [-4.48, 4.52, 22.3], [-2.42, 6.69, 21.97], [-2.21, 11.03, 6.62], [-4.42, 8.83, 6.59], [-4.41, 8.83, 9.71], [-2.2, 11.03, 9.71], [-2.21, 11.03, 12.84], [-4.41, 8.83, 12.84], [-4.41, 8.83, 15.96], [-2.21, 11.03, 15.96], [-2.15, 10.96, 19.1], [-4.47, 8.83, 19.11], [-4.36, 9.08, 22.22], [-1.84, 10.87, 22.15], [-6.62, 6.62, 6.62], [-4.42, 13.24, 6.59], [-4.41, 13.24, 9.71], [-6.62, 6.62, 9.71], [-2.21, 15.44, 12.84], [-4.41, 13.24, 12.84], [-4.41, 13.24, 15.96], [-2.21, 15.44, 15.96], [-6.64, 6.64, 19.01], [-4.3, 13.22, 19.14], [-4.39, 13.02, 22.43], [-2.72, 15.35, 23.63], [-6.62, 11.03, 6.62], [4.41, 8.83, 6.59], [-8.82, 8.83, 9.71], [-6.62, 11.03, 9.71], [-6.62, 11.03, 12.84], [-0.0, 0.0, 12.84], [0.0, 0.0, 15.96], [-6.62, 11.03, 15.96], [-6.62, 11.08, 19.0], [-0.01, 0.02, 19.19], [-0.06, 0.15, 22.53], [-6.68, 11.09, 21.94], [2.21, 6.62, 6.62], [-0.0, 4.41, 6.59], [0.01, 4.42, 9.71], [2.21, 6.62, 9.71], [2.21, 6.62, 12.84], [-0.0, 4.41, 12.84], [-0.0, 4.41, 15.96], [2.21, 6.62, 15.96], [2.24, 6.56, 19.05], [-0.08, 4.39, 19.07], [0.03, 4.55, 22.18], [2.34, 6.48, 22.02], [-2.21, 2.21, 6.62], [-0.0, 8.83, 6.59], [0.01, 8.83, 9.71], [-2.2, 2.21, 9.71], [2.21, 11.03, 12.84], [-0.0, 8.83, 12.84], [-0.0, 8.83, 15.96], [2.21, 11.03, 15.96], [2.19, 11.02, 19.01], [0.08, 8.8, 19.14], [0.03, 8.4, 22.66], [-1.86, 2.61, 23.63], [-3.94, 7.99, 44.61], [-0.11, 4.75, 43.53], [-3.58, 7.3, 42.47], [-2.57, 5.26, 42.27], [-2.15, 8.83, 41.25], [-1.13, 6.79, 41.15], [-4.56, 9.22, 39.93], [-0.81, 6.14, 38.98], [-3.9, 7.91, 37.68], [-1.46, 7.45, 36.73], [-4.24, 8.59, 35.53], [-2.61, 5.33, 35.37], [-2.14, 8.8, 34.39], [-0.51, 5.54, 34.23], [-3.29, 6.68, 33.04], [-0.85, 6.22, 32.08], [-3.94, 7.99, 30.78], [-0.21, 4.91, 29.82], [-3.56, 7.3, 28.65], [-2.55, 5.25, 28.44], [-2.16, 8.86, 27.48], [-1.2, 6.78, 27.21], [-4.66, 9.36, 26.37], [-0.74, 6.09, 25.1], [-6.59, 13.29, 44.61], [-2.76, 10.05, 43.53], [-6.23, 12.6, 42.47], [-5.22, 10.55, 42.27], [-4.8, 14.13, 41.25], [-3.78, 12.08, 41.15], [1.62, 5.69, 39.93], [-3.46, 11.44, 38.98], [-6.54, 13.2, 37.68], [-4.11, 12.75, 36.73], [1.94, 5.06, 35.53], [-5.26, 10.62, 35.37], [-4.78, 14.1, 34.39], [-3.16, 10.84, 34.23], [-5.93, 11.97, 33.04], [-3.5, 11.52, 32.08], [-6.59, 13.29, 30.78], [-2.84, 10.19, 29.85], [-6.31, 12.66, 28.61], [-5.26, 10.62, 28.59], [-4.81, 14.18, 27.49], [-3.86, 12.13, 27.34], [1.58, 5.83, 26.27], [-3.54, 11.42, 25.21], [-0.41, 9.76, 44.61], [-5.41, 15.34, 43.53], [-0.05, 9.07, 42.47], [0.96, 7.02, 42.27], [1.38, 10.6, 41.25], [2.4, 8.55, 41.15], [-1.03, 10.99, 39.93], [2.72, 7.91, 38.98], [-0.37, 9.67, 37.68], [2.07, 9.22, 36.73], [-0.71, 10.35, 35.53], [0.92, 7.09, 35.37], [1.39, 10.57, 34.39], [3.02, 7.31, 34.23], [0.24, 8.44, 33.04], [2.68, 7.99, 32.08], [-0.41, 9.76, 30.78], [3.33, 6.7, 29.83], [-0.1, 9.13, 28.61], [0.92, 7.08, 28.5], [1.33, 10.63, 27.46], [2.44, 8.63, 27.28], [-1.15, 11.19, 26.27], [2.74, 7.9, 25.17], [-3.06, 15.05, 44.61], [0.77, 11.81, 43.53], [-2.7, 14.36, 42.47], [-1.69, 12.32, 42.27], [-5.68, 7.06, 41.25], [-4.66, 5.02, 41.15], [-3.67, 16.28, 39.93], [-4.34, 4.38, 38.98], [-3.01, 14.97, 37.68], [-4.99, 5.69, 36.73], [-3.35, 15.65, 35.53], [-1.73, 12.39, 35.37], [-5.67, 7.04, 34.39], [0.37, 12.6, 34.23], [-2.4, 13.74, 33.04], [-4.38, 4.46, 32.08], [-3.06, 15.05, 30.78], [0.7, 11.98, 29.82], [-2.75, 14.42, 28.62], [-1.74, 12.36, 28.55], [-5.71, 7.11, 27.53], [-4.67, 5.08, 27.46], [-3.62, 16.29, 26.01], [-4.43, 4.5, 25.3], [-1.29, 2.7, 44.61], [-6.29, 8.28, 43.53], [-0.93, 2.01, 42.47], [-8.75, 8.79, 42.27], [0.5, 3.54, 41.25], [-7.31, 10.32, 41.15], [-1.91, 3.93, 39.93], [-6.99, 9.67, 38.98], [-1.25, 2.61, 37.68], [-7.64, 10.98, 36.73], [-1.59, 3.29, 35.53], [-8.79, 8.86, 35.37], [0.51, 3.51, 34.39], [-6.69, 9.07, 34.23], [-0.64, 1.38, 33.04], [-7.03, 9.75, 32.08], [-1.3, 2.7, 30.78], [-6.4, 8.44, 29.84], [-0.98, 1.99, 28.63], [-8.75, 8.78, 28.46], [0.45, 3.58, 27.48], [-7.4, 10.34, 27.33], [-1.96, 3.91, 25.99], [-6.96, 9.72, 25.21]], "relaxed_positions_A": [[-2.21, 6.62, 6.62], [-0.0, 13.24, 6.59], [-4.41, 4.42, 9.71], [-2.2, 6.62, 9.71], [-2.21, 6.62, 12.84], [-4.41, 4.41, 12.84], [-4.41, 4.41, 15.96], [-2.21, 6.62, 15.96], [-2.2, 6.68, 19.03], [-4.42, 4.43, 19.12], [-4.45, 4.48, 22.31], [-2.44, 6.71, 21.97], [-2.21, 11.03, 6.62], [-4.42, 8.83, 6.59], [-4.41, 8.83, 9.71], [-2.2, 11.03, 9.71], [-2.21, 11.03, 12.84], [-4.41, 8.83, 12.84], [-4.41, 8.83, 15.96], [-2.21, 11.03, 15.96], [-2.15, 10.96, 19.11], [-4.47, 8.83, 19.1], [-4.38, 9.09, 22.27], [-1.83, 10.86, 22.13], [-6.62, 6.62, 6.62], [-4.42, 13.24, 6.59], [-4.41, 13.24, 9.71], [-6.62, 6.62, 9.71], [-2.21, 15.44, 12.84], [-4.41, 13.24, 12.84], [-4.41, 13.24, 15.96], [-2.21, 15.44, 15.96], [-6.64, 6.64, 19.04], [-4.3, 13.22, 19.13], [-4.38, 13.03, 22.45], [-2.73, 15.35, 23.64], [-6.62, 11.03, 6.62], [4.41, 8.83, 6.59], [-8.82, 8.83, 9.71], [-6.62, 11.03, 9.71], [-6.62, 11.03, 12.84], [0.0, 0.0, 12.84], [0.0, 0.0, 15.96], [-6.62, 11.03, 15.96], [-6.62, 11.08, 19.01], [-0.01, 0.02, 19.16], [-0.07, 0.16, 22.56], [-6.7, 11.11, 21.94], [2.21, 6.62, 6.62], [-0.0, 4.41, 6.59], [0.01, 4.42, 9.71], [2.21, 6.62, 9.71], [2.21, 6.62, 12.84], [0.0, 4.41, 12.84], [0.0, 4.41, 15.96], [2.21, 6.62, 15.96], [2.25, 6.57, 19.06], [-0.07, 4.4, 19.06], [0.01, 4.58, 22.2], [2.35, 6.48, 22.02], [-2.21, 2.21, 6.62], [-0.0, 8.83, 6.59], [0.01, 8.83, 9.71], [-2.2, 2.21, 9.71], [2.21, 11.03, 12.84], [0.0, 8.83, 12.84], [0.0, 8.83, 15.96], [2.21, 11.03, 15.96], [2.19, 11.02, 19.04], [0.09, 8.8, 19.11], [0.05, 8.41, 22.71], [-1.86, 2.61, 23.62], [-3.93, 7.97, 44.59], [-0.11, 4.73, 43.52], [-3.57, 7.28, 42.46], [-2.56, 5.23, 42.26], [-2.14, 8.81, 41.24], [-1.12, 6.76, 41.13], [-4.55, 9.2, 39.91], [-0.8, 6.12, 38.97], [-3.89, 7.88, 37.66], [-1.45, 7.43, 36.71], [-4.23, 8.56, 35.52], [-2.6, 5.3, 35.36], [-2.13, 8.78, 34.38], [-0.51, 5.52, 34.21], [-3.28, 6.65, 33.02], [-0.85, 6.2, 32.07], [-3.94, 7.97, 30.77], [-0.2, 4.89, 29.82], [-3.57, 7.29, 28.62], [-2.55, 5.24, 28.44], [-2.16, 8.85, 27.45], [-1.17, 6.78, 27.26], [-4.66, 9.36, 26.37], [-0.75, 6.13, 25.1], [-6.58, 13.26, 44.59], [-2.75, 10.03, 43.52], [-6.22, 12.58, 42.46], [-5.21, 10.53, 42.26], [-4.79, 14.1, 41.24], [-3.77, 12.06, 41.13], [1.63, 5.67, 39.91], [-3.45, 11.41, 38.97], [-6.54, 13.18, 37.66], [-4.1, 12.72, 36.71], [1.95, 5.03, 35.52], [-5.25, 10.6, 35.36], [-4.78, 14.08, 34.38], [-3.15, 10.82, 34.21], [-5.93, 11.95, 33.02], [-3.49, 11.5, 32.07], [-6.58, 13.26, 30.77], [-2.83, 10.16, 29.85], [-6.3, 12.65, 28.59], [-5.26, 10.61, 28.59], [-4.82, 14.17, 27.46], [-3.86, 12.12, 27.36], [1.58, 5.85, 26.26], [-3.54, 11.43, 25.2], [-0.4, 9.73, 44.59], [-5.4, 15.32, 43.52], [-0.04, 9.05, 42.46], [0.97, 7.0, 42.26], [1.39, 10.57, 41.24], [2.41, 8.53, 41.13], [-1.02, 10.96, 39.91], [2.73, 7.88, 38.97], [-0.36, 9.65, 37.66], [2.08, 9.19, 36.71], [-0.7, 10.33, 35.52], [0.93, 7.07, 35.36], [1.4, 10.54, 34.38], [3.02, 7.29, 34.21], [0.25, 8.42, 33.02], [2.68, 7.97, 32.07], [-0.41, 9.73, 30.77], [3.34, 6.67, 29.82], [-0.1, 9.12, 28.59], [0.92, 7.07, 28.5], [1.33, 10.63, 27.44], [2.43, 8.62, 27.3], [-1.16, 11.19, 26.27], [2.71, 7.93, 25.17], [-3.05, 15.03, 44.59], [0.78, 11.79, 43.52], [-2.69, 14.34, 42.46], [-1.68, 12.29, 42.26], [-5.67, 7.04, 41.24], [-4.65, 5.0, 41.13], [-3.67, 16.26, 39.91], [-4.33, 4.35, 38.97], [-3.01, 14.94, 37.66], [-4.98, 5.66, 36.71], [-3.35, 15.62, 35.52], [-1.72, 12.36, 35.36], [-5.66, 7.01, 34.38], [0.38, 12.58, 34.21], [-2.4, 13.71, 33.02], [-4.38, 4.44, 32.07], [-3.05, 15.03, 30.77], [0.71, 11.95, 29.82], [-2.75, 14.42, 28.6], [-1.75, 12.36, 28.56], [-5.71, 7.11, 27.51], [-4.68, 5.07, 27.46], [-3.64, 16.32, 26.03], [-4.44, 4.49, 25.3], [-1.28, 2.67, 44.59], [-6.28, 8.26, 43.52], [-0.92, 1.99, 42.46], [-8.74, 8.76, 42.26], [0.5, 3.51, 41.24], [-7.3, 10.29, 41.13], [-1.9, 3.9, 39.91], [-6.98, 9.65, 38.97], [-1.24, 2.59, 37.66], [-7.63, 10.96, 36.71], [-1.58, 3.27, 35.52], [-8.78, 8.83, 35.36], [0.52, 3.48, 34.38], [-6.68, 9.05, 34.21], [-0.63, 1.36, 33.02], [-7.02, 9.73, 32.07], [-1.29, 2.67, 30.77], [-6.39, 8.41, 29.84], [-0.97, 2.0, 28.6], [-8.76, 8.78, 28.46], [0.45, 3.58, 27.45], [-7.38, 10.35, 27.36], [-1.98, 3.95, 25.99], [-6.96, 9.74, 25.21]], "largest_force_eV_per_A": 0.049}, "notes_on_the_results": {"warnings": ["The joined cell has rearranged, moving an atom of Cl in KCl by 1.5 Å, and another search could end elsewhere."]}, "run_times": ["structure search with the learned potential PET-MAD and D3 (192 atoms): 236 s on 16 vCPUs (Intel Xeon).", "r²SCAN+rVV10 potentials and edges of a bulk crystal in our DFT code, 2 runs (2 to 16 atoms): 5 to 8 s each on 16 vCPUs (AMD EPYC).", "HSE06 band edges of a bulk crystal in our DFT code, 2 runs (2 to 16 atoms): 7 to 10 s each on 16 vCPUs (AMD EPYC).", "r²SCAN+rVV10 relaxation of a slab in our DFT code, 3 runs (72 to 192 atoms): 44 to 315 s each on 16 vCPUs (AMD EPYC, Intel Xeon).", "r²SCAN+rVV10 single point of a slab in our DFT code, 3 runs (72 to 192 atoms): 36 to 144 s each on 16 vCPUs (AMD EPYC, Intel Xeon)."]}